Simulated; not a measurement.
{"series": "Adsorption of the compounds MI4 on a free monolayer of MoS₂", "what_changes": "the central atom M", "about": "These values are gathered from the members' own records, and the series may have further members that aren't given here. A pair of members is compared in the methods that have both. The methods disagree on it if two put it in opposite orders, each by more than any stated margin, and it's otherwise too close to tell if one is within that margin. Signs are counted likewise. A percentage is null where the mean size is within the margin. Agreement between methods doesn't show that they're right.", "quantities": [{"quantity": "adsorption energy, in eV", "methods_and_checks": ["Plane-wave PAW DFT, with one adsorbate in a periodic slab's cell. A learned potential proposed the poses, r²SCAN+rVV10 relaxed the best, and the other functionals took its lowest structure, which they relaxed again on metals and left as it was elsewhere, so another form may be lower in them. Each value is for the lowest structure found in which the adsorbate stays whole, counted from the clean slab and the free adsorbate, and is negative for binding. A member that reacted in every start, or in effect in its lowest structure, is missing. Reactions weren't searched for and no barrier was calculated, so a member with no remark on a lower product may be only metastable too. Members can also differ in their cell, as each one's coverage shows, and unlike surfaces in their slab's thickness and in how fully they're ended."], "members": [{"member": "SiI4", "note": "0.7 per nm²; no bond to the surface; its class is unchecked against measurements", "r²SCAN+rVV10": -0.55, "rev-vdW-DF2": -0.55, "RPBE-D3": -0.65, "HSE06-D3": -1.03, "ωB97M-V": -0.7}, {"member": "TiI4", "note": "0.7 per nm²; no bond to the surface; its class is unchecked against measurements", "r²SCAN+rVV10": -0.56, "rev-vdW-DF2": -0.56, "RPBE-D3": -0.69, "HSE06-D3": -1.09, "ωB97M-V": -0.7}, {"member": "HfI4", "note": "0.7 per nm²; no bond to the surface; its class is unchecked against measurements", "r²SCAN+rVV10": -0.56, "rev-vdW-DF2": -0.55, "RPBE-D3": -0.69, "HSE06-D3": -1.1, "ωB97M-V": -0.71}], "agreement": {"margin": 0.05, "all methods": {"on_each_member's_sign": {"agree": 3, "disagree": 0}, "on_each_pair's_order": {"agree": 0, "disagree": 0, "too_close_to_tell": 3}}, "rev-vdW-DF2 against r²SCAN+rVV10": {"on_each_member's_sign": {"agree": 3, "disagree": 0}, "on_each_pair's_order": {"agree": 0, "disagree": 0, "too_close_to_tell": 3}, "mean_difference": 0.00333, "mean_absolute_difference_as_percent_of_the_mean_size": 0.6, "mean_absolute_difference_in_changes_between_members_as_percent_of_their_mean_size": null}, "RPBE-D3 against r²SCAN+rVV10": {"on_each_member's_sign": {"agree": 3, "disagree": 0}, "on_each_pair's_order": {"agree": 0, "disagree": 0, "too_close_to_tell": 3}, "mean_difference": -0.12, "mean_absolute_difference_as_percent_of_the_mean_size": 21.6, "mean_absolute_difference_in_changes_between_members_as_percent_of_their_mean_size": null}, "HSE06-D3 against r²SCAN+rVV10": {"on_each_member's_sign": {"agree": 3, "disagree": 0}, "on_each_pair's_order": {"agree": 0, "disagree": 0, "too_close_to_tell": 3}, "mean_difference": -0.517, "mean_absolute_difference_as_percent_of_the_mean_size": 92.8, "mean_absolute_difference_in_changes_between_members_as_percent_of_their_mean_size": null}, "ωB97M-V against r²SCAN+rVV10": {"on_each_member's_sign": {"agree": 3, "disagree": 0}, "on_each_pair's_order": {"agree": 0, "disagree": 0, "too_close_to_tell": 3}, "mean_difference": -0.147, "mean_absolute_difference_as_percent_of_the_mean_size": 26.3, "mean_absolute_difference_in_changes_between_members_as_percent_of_their_mean_size": null}}}]}